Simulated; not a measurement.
{"material": "P4/nmm SnO(001) on R-3m YOF(0001)", "family": "junctions of semiconductors and insulators", "design": {"substrate": "YOF", "film": "SnO", "fit": 1}, "method": "One abrupt interface between two stoichiometric slabs in vacuum, at 0 K, with the film strained to the substrate. Indices are on the axes of each space group's standard setting. Each crystal was relaxed beforehand in r²SCAN+rVV10 in VASP. The learned potential PET-MAD ranked its faces and endings, and with D3 chose the arrangement, and but for magnetic metals and some other magnets set the film's thinning and inner displacements and each slab's far face, which DFT holds as they are. r²SCAN+rVV10 in our DFT code (PAW, 480 eV, dipole correction) relaxed up to 6 Å on each side of the interface, and the same atoms of each slab alone, for up to three pairs of endings. The values are those of the pair with the highest work of separation less the cost of its two cuts, which is the potential's less what the bare slabs gain in DFT. Band edges are those of the unstrained bulk crystals in HSE06, plus any spin–orbit shift from r²SCAN in VASP, lined up by the atoms' potentials in each slab's middle, and followed to the interface along any field there.", "check_against_measurements": {"summary": "The valence offsets were compared with published measurements on 103 pairs, whatever face was measured, and the conduction offsets on 40, many of them derived from measured gaps. They were 0.91 and 0.93 eV off (root mean square). Half of the valence offsets were within 0.38 eV, but 19 missed by over 1 eV, and the worst by 3.9 eV. Sorted afterwards, those with a face that is said to be made neutral by a partly filled plane, or with a warning of a field, did no better than predicting no change, and those with a gap of over 6 eV were about 1.2 eV off. The work and the dipole are unchecked. About a fifth of the library was added after this comparison: most of its magnets, ordered alloys and semimetals, every crystal of over 24 atoms, and those with Pr, Nd or a noble gas.", "properties": {"valence offset": {"bar": "missed, with a mean error in a change of 0.92 eV, against a bar of 0.35 and 1.76 for predicting no change", "least_change_taken_as_resolved": "0.95 eV"}, "conduction offset": {"bar": "missed, with a mean error in a change of 0.70 eV, against a bar of 0.35 and 1.42 for predicting no change", "least_change_taken_as_resolved": "0.95 eV"}}}, "known_limit": "Our DFT code often warns that a k-mesh, which is shifted off Γ, lacks the crystal's symmetry. For 107 bulk crystals with that warning, the HSE06 gaps were within 0.1 eV of VASP's. Its effect on the slabs is untested.", "warnings": ["Nothing tests how far the two crystals would react in time, or whether this interface could be grown. Other faces, endings or oxygen contents can give very different values."], "caution": "Some of these results are doubtful; see the notes after them.", "substrate": {"formula": "YOF", "space_group": "R-3m", "lattice_lengths_A": [3.786, 3.786, 18.832], "face": "(0001)", "cells_in_the_ending": 1, "outer_planes_before_relaxing": "F, Y at 1.0 Å, O at 1.6 Å", "on_the_relaxed_bare_face": "each element's outermost atom lies at a depth of 0.0 Å for F, 1.1 Å for Y and 1.6 Å for O", "hse06_gap_eV": 6.66, "r2scan_rvv10_gap_without_spin_orbit_coupling_eV": 5.47, "spin_orbit_coupling_included": true, "bare_ionisation_energy_eV": 7.53, "bare_electron_affinity_eV": 0.87}, "film": {"formula": "SnO", "space_group": "P4/nmm", "lattice_lengths_A": [3.797, 3.797, 4.771], "face": "(001)", "cells_in_the_ending": 1, "outer_planes_before_relaxing": "Sn, O₂ at 1.2 Å, Sn at 2.3 Å", "on_the_relaxed_bare_face": "each element's outermost atom lies at a depth of 0.0 Å for Sn and 1.1 Å for O", "note": "The lattice lengths are the unstrained crystal's, and the bare levels the strained film's.", "hse06_gap_eV": 0.24, "r2scan_rvv10_gap_without_spin_orbit_coupling_eV": -0.01, "spin_orbit_coupling_included": true, "bare_ionisation_energy_eV": 4.32, "bare_electron_affinity_eV": 4.08}, "fit": "5 cells of SnO(001) on 6 of YOF(0001), with [100] along [1-210], in 74.5 Å² and 208 atoms; the film is strained by +3.6% and −0.3% in the plane and −0.3% along its normal", "values": {"valence_offset_eV": 3.31, "conduction_offset_eV": -3.1, "work_of_separation_J_per_m2": 0.23, "shortest_distance_across_A": 3.17, "interface_dipole_eV": 0.11, "alignment": "straddling (type I), with the lower conduction edge in SnO and the higher valence edge in SnO"}, "standard_errors": {}, "definitions": {"valence_offset_eV": "The film's valence edge less the substrate's.", "conduction_offset_eV": "The film's conduction edge less the substrate's.", "work_of_separation_J_per_m2": "The energy to part the interface into two relaxed slabs, with the film still strained.", "shortest_distance_across_A": "The shortest distance between an atom of the substrate and one of the film.", "interface_dipole_eV": "How far joining raises the film's levels against the substrate's, from where a common vacuum level puts them."}, "search": ["the learned potential PET-MAD, with D3's dispersion, relaxed 32 placings, and has a work of separation of 0.26 J/m² for this one", "YOF ends, before relaxing and in one cell of its face, in F, Y at 1.0 Å, O at 1.6 Å", "SnO ends, before relaxing and in one cell of its face, in Sn, O₂ at 1.2 Å, Sn at 2.3 Å"], "other_endings": [], "bonding": "shortest distance across 3.17 Å (Sn–F, the film's atom first); contacts within 1.17 times their covalent radii and 0.7 Å of both atoms' shortest: none", "structure": {"cell_A": [[3.786, 0.0, 0.0], [0.0, 19.673, 0.0], [0.0, 0.0, 56.0]], "symbols": "F Y O O Y F F Y O O Y F F Y O O Y F F Y O O Y F F Y O O Y F F Y O O Y F F Y O O Y F F Y O O Y F F Y O O Y F F Y O O Y F F Y O O Y F F Y O O Y F F Y O O Y F F Y O O Y F F Y O O Y F F Y O O Y F F Y O O Y F F Y O O Y F Sn O O Sn Sn O O Sn Sn O O Sn Sn O O Sn Sn O O Sn Sn O O Sn Sn O O Sn Sn O O Sn Sn O O Sn Sn O O Sn Sn O O Sn Sn O O Sn Sn O O Sn Sn O O Sn Sn O O Sn Sn O O Sn Sn O O Sn Sn O O Sn Sn O O Sn Sn O O Sn Sn O O Sn Sn O O Sn Sn O O Sn Sn O O Sn Sn O O Sn", "substrate_atoms": 108, "positions_from_the_learned_potential_A": [[1.9, 1.1, 7.01], [0.0, 2.19, 8.07], [0.0, 0.0, 8.64], [0.0, 2.19, 10.32], [1.89, 3.28, 10.89], [1.89, 1.09, 11.95], [1.89, 3.28, 13.3], [1.89, 1.09, 14.35], [0.0, 2.19, 14.9], [1.89, 1.09, 16.62], [0.0, 2.19, 17.18], [0.0, 0.0, 18.22], [0.0, 2.2, 19.63], [1.89, 3.29, 20.67], [1.9, 1.1, 21.23], [1.89, 3.27, 22.95], [1.89, 1.07, 23.46], [3.76, 2.12, 24.57], [0.0, 4.38, 7.01], [1.89, 5.46, 8.07], [1.89, 3.28, 8.64], [1.89, 5.47, 10.32], [3.79, 6.56, 10.89], [0.0, 4.37, 11.95], [3.79, 6.56, 13.3], [0.0, 4.37, 14.35], [1.89, 5.46, 14.9], [3.79, 4.37, 16.62], [1.89, 5.46, 17.18], [1.89, 3.28, 18.22], [1.89, 5.46, 19.64], [3.78, 6.56, 20.68], [3.78, 4.37, 21.26], [3.79, 6.56, 22.95], [0.0, 4.37, 23.51], [1.91, 5.47, 24.6], [1.9, 7.65, 7.01], [0.0, 8.74, 8.07], [0.0, 6.56, 8.64], [0.0, 8.74, 10.32], [1.89, 9.84, 10.89], [1.89, 7.65, 11.95], [1.89, 9.84, 13.3], [1.89, 7.65, 14.35], [0.0, 8.74, 14.9], [1.89, 7.65, 16.62], [0.0, 8.74, 17.18], [0.0, 6.56, 18.22], [3.78, 8.73, 19.63], [1.89, 9.83, 20.66], [1.89, 7.65, 21.25], [1.88, 9.85, 22.92], [1.88, 7.66, 23.5], [3.75, 8.8, 24.56], [0.0, 10.93, 7.01], [1.89, 12.02, 8.07], [1.89, 9.84, 8.64], [1.89, 12.02, 10.32], [3.79, 13.12, 10.89], [0.0, 10.93, 11.95], [3.79, 13.12, 13.3], [0.0, 10.93, 14.35], [1.89, 12.02, 14.9], [3.79, 10.93, 16.62], [1.89, 12.02, 17.18], [1.89, 9.84, 18.22], [1.89, 12.01, 19.61], [0.0, 13.11, 20.62], [3.78, 10.92, 21.21], [0.01, 13.12, 22.88], [3.78, 10.95, 23.47], [1.93, 12.08, 24.53], [1.9, 14.21, 7.01], [0.0, 15.3, 8.07], [0.0, 13.12, 8.64], [0.0, 15.3, 10.32], [1.89, 16.39, 10.89], [1.89, 14.21, 11.95], [1.89, 16.39, 13.3], [1.89, 14.21, 14.35], [0.0, 15.3, 14.9], [1.89, 14.21, 16.62], [0.0, 15.3, 17.18], [0.0, 13.12, 18.22], [0.0, 15.3, 19.6], [1.89, 16.4, 20.62], [1.9, 14.21, 21.18], [1.88, 16.39, 22.87], [1.89, 14.21, 23.41], [3.75, 15.3, 24.47], [0.0, 17.49, 7.01], [1.89, 18.58, 8.07], [1.89, 16.39, 8.64], [1.89, 18.58, 10.32], [3.79, 0.0, 10.89], [0.0, 17.49, 11.95], [3.79, 19.67, 13.3], [0.0, 17.49, 14.35], [1.89, 18.58, 14.9], [3.79, 17.49, 16.62], [1.89, 18.58, 17.18], [1.89, 16.39, 18.22], [1.89, 18.59, 19.61], [0.0, 0.01, 20.64], [3.78, 17.49, 21.19], [0.01, 19.66, 22.9], [3.78, 17.48, 23.42], [1.93, 18.53, 24.53], [2.6, 1.64, 48.99], [2.6, 3.61, 47.89], [0.7, 1.64, 47.82], [0.71, 3.61, 46.72], [2.6, 1.64, 44.07], [2.6, 3.6, 42.97], [0.71, 1.64, 42.91], [0.71, 3.61, 41.81], [2.6, 1.64, 39.32], [2.6, 3.6, 38.22], [0.71, 1.64, 38.16], [0.71, 3.61, 37.05], [2.6, 1.64, 34.56], [2.6, 3.6, 33.46], [0.71, 1.64, 33.4], [0.71, 3.61, 32.3], [2.59, 1.67, 29.6], [2.6, 3.63, 28.52], [0.7, 1.68, 28.44], [0.71, 3.64, 27.34], [2.6, 17.38, 48.99], [2.6, 19.35, 47.89], [0.7, 17.38, 47.82], [0.71, 19.35, 46.72], [2.6, 17.38, 44.07], [2.6, 19.34, 42.97], [0.71, 17.38, 42.91], [0.71, 19.34, 41.81], [2.6, 17.38, 39.32], [2.6, 19.34, 38.22], [0.71, 17.38, 38.16], [0.71, 19.34, 37.05], [2.6, 17.38, 34.56], [2.6, 19.34, 33.46], [0.71, 17.38, 33.4], [0.71, 19.34, 32.3], [2.6, 17.41, 29.64], [2.58, 19.37, 28.53], [0.71, 17.4, 28.49], [0.69, 19.37, 27.35], [2.6, 13.44, 48.99], [2.6, 15.41, 47.89], [0.7, 13.44, 47.82], [0.71, 15.41, 46.72], [2.6, 13.44, 44.07], [2.6, 15.41, 42.97], [0.71, 13.44, 42.91], [0.71, 15.41, 41.81], [2.6, 13.44, 39.32], [2.6, 15.41, 38.22], [0.71, 13.44, 38.16], [0.71, 15.41, 37.05], [2.6, 13.44, 34.56], [2.6, 15.41, 33.46], [0.71, 13.44, 33.4], [0.71, 15.41, 32.3], [2.6, 13.42, 29.65], [2.62, 15.41, 28.6], [0.71, 13.41, 28.49], [0.73, 15.41, 27.41], [2.6, 9.51, 48.99], [2.6, 11.48, 47.89], [0.7, 9.51, 47.82], [0.71, 11.48, 46.72], [2.6, 9.51, 44.07], [2.6, 11.47, 42.97], [0.71, 9.51, 42.91], [0.71, 11.48, 41.81], [2.6, 9.51, 39.32], [2.6, 11.47, 38.22], [0.71, 9.51, 38.16], [0.71, 11.48, 37.05], [2.6, 9.51, 34.56], [2.6, 11.47, 33.46], [0.71, 9.51, 33.4], [0.71, 11.48, 32.3], [2.6, 9.49, 29.64], [2.58, 11.45, 28.54], [0.71, 9.48, 28.48], [0.68, 11.45, 27.37], [2.6, 5.57, 48.99], [2.6, 7.54, 47.89], [0.7, 5.57, 47.82], [0.71, 7.54, 46.72], [2.6, 5.57, 44.07], [2.6, 7.54, 42.97], [0.71, 5.57, 42.91], [0.71, 7.54, 41.81], [2.6, 5.57, 39.32], [2.6, 7.54, 38.22], [0.71, 5.57, 38.16], [0.71, 7.54, 37.05], [2.6, 5.57, 34.56], [2.6, 7.54, 33.46], [0.71, 5.57, 33.4], [0.71, 7.54, 32.3], [2.61, 5.57, 29.64], [2.62, 7.53, 28.55], [0.72, 5.58, 28.5], [0.73, 7.52, 27.37]], "relaxed_positions_A": [[1.9, 1.1, 7.01], [0.0, 2.19, 8.07], [0.0, 0.0, 8.64], [0.0, 2.19, 10.32], [1.89, 3.28, 10.89], [1.89, 1.09, 11.95], [1.89, 3.28, 13.3], [1.89, 1.09, 14.35], [0.0, 2.19, 14.9], [1.89, 1.09, 16.62], [0.0, 2.19, 17.18], [0.0, 0.0, 18.22], [0.0, 2.2, 19.59], [1.89, 3.29, 20.65], [1.9, 1.1, 21.2], [1.89, 3.27, 22.91], [1.89, 1.08, 23.44], [3.76, 2.13, 24.52], [0.0, 4.38, 7.01], [1.89, 5.46, 8.07], [1.89, 3.28, 8.64], [1.89, 5.47, 10.32], [3.79, 6.56, 10.89], [0.0, 4.37, 11.95], [3.79, 6.56, 13.3], [0.0, 4.37, 14.35], [1.89, 5.46, 14.9], [3.79, 4.37, 16.62], [1.89, 5.46, 17.18], [1.89, 3.28, 18.22], [1.89, 5.46, 19.6], [3.79, 6.56, 20.65], [3.79, 4.37, 21.23], [3.79, 6.56, 22.91], [0.0, 4.37, 23.48], [1.92, 5.47, 24.54], [1.9, 7.65, 7.01], [0.0, 8.74, 8.07], [0.0, 6.56, 8.64], [0.0, 8.74, 10.32], [1.89, 9.84, 10.89], [1.89, 7.65, 11.95], [1.89, 9.84, 13.3], [1.89, 7.65, 14.35], [0.0, 8.74, 14.9], [1.89, 7.65, 16.62], [0.0, 8.74, 17.18], [0.0, 6.56, 18.22], [3.79, 8.73, 19.59], [1.89, 9.83, 20.64], [1.89, 7.65, 21.22], [1.88, 9.85, 22.89], [1.89, 7.66, 23.47], [3.75, 8.79, 24.51], [0.0, 10.93, 7.01], [1.89, 12.02, 8.07], [1.89, 9.84, 8.64], [1.89, 12.02, 10.32], [3.79, 13.12, 10.89], [0.0, 10.93, 11.95], [3.79, 13.12, 13.3], [0.0, 10.93, 14.35], [1.89, 12.02, 14.9], [3.79, 10.93, 16.62], [1.89, 12.02, 17.18], [1.89, 9.84, 18.22], [1.89, 12.01, 19.58], [0.0, 13.11, 20.61], [3.78, 10.92, 21.19], [0.01, 13.12, 22.84], [3.78, 10.94, 23.44], [1.93, 12.08, 24.48], [1.9, 14.21, 7.01], [0.0, 15.3, 8.07], [0.0, 13.12, 8.64], [0.0, 15.3, 10.32], [1.89, 16.39, 10.89], [1.89, 14.21, 11.95], [1.89, 16.39, 13.3], [1.89, 14.21, 14.35], [0.0, 15.3, 14.9], [1.89, 14.21, 16.62], [0.0, 15.3, 17.18], [0.0, 13.12, 18.22], [-0.0, 15.3, 19.57], [1.89, 16.4, 20.6], [1.9, 14.21, 21.16], [1.88, 16.39, 22.84], [1.89, 14.21, 23.39], [3.75, 15.3, 24.43], [0.0, 17.49, 7.01], [1.89, 18.58, 8.07], [1.89, 16.39, 8.64], [1.89, 18.58, 10.32], [3.79, 0.0, 10.89], [0.0, 17.49, 11.95], [3.79, 19.67, 13.3], [0.0, 17.49, 14.35], [1.89, 18.58, 14.9], [3.79, 17.49, 16.62], [1.89, 18.58, 17.18], [1.89, 16.39, 18.22], [1.89, 18.59, 19.58], [0.0, 0.01, 20.62], [3.78, 17.49, 21.16], [0.01, 19.66, 22.87], [3.78, 17.48, 23.41], [1.92, 18.53, 24.48], [2.6, 1.64, 48.88], [2.6, 3.61, 47.78], [0.71, 1.64, 47.71], [0.71, 3.61, 46.61], [2.61, 1.64, 43.96], [2.61, 3.61, 42.86], [0.71, 1.64, 42.8], [0.71, 3.61, 41.7], [2.61, 1.64, 39.21], [2.61, 3.61, 38.11], [0.71, 1.64, 38.04], [0.71, 3.61, 36.94], [2.61, 1.64, 34.45], [2.61, 3.61, 33.35], [0.71, 1.64, 33.29], [0.71, 3.61, 32.18], [2.6, 1.67, 29.7], [2.6, 3.63, 28.6], [0.71, 1.67, 28.53], [0.71, 3.64, 27.44], [2.6, 17.38, 48.88], [2.6, 19.35, 47.78], [0.71, 17.38, 47.71], [0.71, 19.35, 46.61], [2.61, 17.38, 43.96], [2.61, 19.35, 42.86], [0.71, 17.38, 42.8], [0.71, 19.35, 41.7], [2.61, 17.38, 39.21], [2.61, 19.35, 38.11], [0.71, 17.38, 38.04], [0.71, 19.35, 36.94], [2.61, 17.38, 34.45], [2.61, 19.35, 33.35], [0.71, 17.38, 33.29], [0.71, 19.35, 32.18], [2.61, 17.41, 29.73], [2.6, 19.37, 28.62], [0.72, 17.4, 28.57], [0.7, 19.37, 27.45], [2.6, 13.45, 48.88], [2.6, 15.42, 47.78], [0.71, 13.45, 47.71], [0.71, 15.42, 46.61], [2.61, 13.44, 43.96], [2.61, 15.41, 42.86], [0.71, 13.45, 42.8], [0.71, 15.41, 41.7], [2.61, 13.44, 39.21], [2.61, 15.41, 38.11], [0.71, 13.45, 38.04], [0.71, 15.41, 36.94], [2.61, 13.44, 34.45], [2.61, 15.41, 33.35], [0.71, 13.45, 33.29], [0.71, 15.41, 32.18], [2.61, 13.42, 29.72], [2.63, 15.41, 28.66], [0.72, 13.42, 28.56], [0.74, 15.42, 27.49], [2.6, 9.51, 48.88], [2.6, 11.48, 47.78], [0.71, 9.51, 47.71], [0.71, 11.48, 46.61], [2.61, 9.51, 43.96], [2.61, 11.48, 42.86], [0.71, 9.51, 42.8], [0.71, 11.48, 41.7], [2.61, 9.51, 39.21], [2.61, 11.48, 38.11], [0.71, 9.51, 38.04], [0.71, 11.48, 36.94], [2.61, 9.51, 34.45], [2.61, 11.48, 33.35], [0.71, 9.51, 33.29], [0.71, 11.48, 32.18], [2.61, 9.49, 29.71], [2.59, 11.45, 28.62], [0.71, 9.48, 28.55], [0.69, 11.45, 27.45], [2.6, 5.58, 48.88], [2.6, 7.55, 47.78], [0.71, 5.58, 47.71], [0.71, 7.55, 46.61], [2.61, 5.58, 43.96], [2.61, 7.54, 42.86], [0.71, 5.58, 42.8], [0.71, 7.54, 41.7], [2.61, 5.58, 39.21], [2.61, 7.54, 38.11], [0.71, 5.58, 38.04], [0.71, 7.54, 36.94], [2.61, 5.58, 34.45], [2.61, 7.54, 33.35], [0.71, 5.58, 33.29], [0.71, 7.54, 32.18], [2.61, 5.57, 29.73], [2.62, 7.53, 28.62], [0.72, 5.58, 28.57], [0.73, 7.52, 27.45]], "largest_force_eV_per_A": 0.042}, "notes_on_the_results": {"warnings": ["r²SCAN all but closes SnO's gap, so its edges are less sure."]}, "run_times": ["structure search with the learned potential PET-MAD and D3 (208 atoms): 460 s on 16 vCPUs (AMD EPYC).", "r²SCAN+rVV10 potentials and edges of a bulk crystal in our DFT code, 2 runs (4 to 6 atoms): 7 to 11 s each on 16 vCPUs (AMD EPYC, Intel Xeon).", "HSE06 band edges of a bulk crystal in our DFT code, 2 runs (4 to 6 atoms): 8 to 9 s each on 16 vCPUs (AMD EPYC).", "r²SCAN+rVV10 relaxation of a slab in our DFT code, 3 runs (100 to 208 atoms): 101 to 2,257 s each on 16 vCPUs (AMD EPYC, Intel Xeon).", "r²SCAN+rVV10 single point of a slab in our DFT code (208 atoms): 218 s on 60 vCPUs (Intel Xeon).", "r²SCAN+rVV10 single point of a slab in our DFT code, 2 runs (100 to 108 atoms): 99 to 254 s each on 16 vCPUs (Intel Xeon)."]}